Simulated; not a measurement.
{"series": "Paramagnetic pairs with Hf on a site of Ga in β-Ga₂O₃, at the charge 0", "what_changes": "its partner (a small v is a vacancy)", "about": "These values are gathered from the members' own records, and the series may have further members that aren't given here. A pair of members is compared in the methods that have both. The methods disagree on it if two put it in opposite orders, each by more than any stated margin, and it's otherwise too close to tell if one is within that margin. Signs are counted likewise. A percentage is null where the mean size is within the margin. Agreement between methods doesn't show that they're right.", "quantities": [{"quantity": "the principal hyperfine coupling of ⁶⁹Ga, for the shell and along the axis where it's largest in HSE06, in MHz", "methods_and_checks": ["These are calculated by DFT in VASP, in HSE06, a dielectric-dependent PBE0, r²SCAN and PBEsol, all at HSE06's static structure, with no spin–orbit coupling. Even in the hybrids, a small isotropic part can be off by tens of per cent or more for that reason, as each record's tests on radicals show. Each cell has one k-point. For the same spin density a coupling goes as 1/S. Against measured couplings, HSE06's median error in size was 7% for nuclei other than transition-metal guests' own, which passed our check, and 39% for those, which missed it: d³ and d⁵ ions were too small, and the d⁷ and d⁸ ions of Co, Ni and Cu too large."], "members": [{"member": "Fe_Ga, S = 2", "note": "on site 2 of Ga's 2 kinds (6 O at a mean 2.00 Å in the crystal) and site 2 of Ga's 2 kinds (6 O at a mean 2.00 Å in the crystal). In PBEsol this coupling differs between the one k-point and a mesh by 16% of the larger.", "HSE06": 11.6, "DD-PBE0": 11.3, "r²SCAN": 15.4, "PBEsol": 17.2}, {"member": "Li_Ga, S = 1/2", "note": "on site 2 of Ga's 2 kinds (6 O at a mean 2.00 Å in the crystal) and site 2 of Ga's 2 kinds (6 O at a mean 2.00 Å in the crystal)", "HSE06": -89.6, "DD-PBE0": -89.1, "r²SCAN": -90.8, "PBEsol": -74.2}, {"member": "O_i, S = 1/2", "note": "on site 2 of Ga's 2 kinds (6 O at a mean 2.00 Å in the crystal); never the lowest charge", "HSE06": -98.3, "DD-PBE0": -99.8, "r²SCAN": -89.0, "PBEsol": -69.6}, {"member": "v_Ga, S = 1", "note": "on site 1 of Ga's 2 kinds (4 O at a mean 1.84 Å in the crystal) and site 1 of Ga's 2 kinds (4 O at a mean 1.84 Å in the crystal)", "HSE06": -42.2, "DD-PBE0": -41.9, "r²SCAN": -44.9, "PBEsol": -47.0}], "agreement": {"margin": 1.0, "all methods": {"on_each_member's_sign": {"agree": 4, "disagree": 0}, "on_each_pair's_order": {"agree": 5, "disagree": 1}}, "DD-PBE0 against HSE06": {"on_each_member's_sign": {"agree": 4, "disagree": 0}, "on_each_pair's_order": {"agree": 6, "disagree": 0}, "mean_difference": -0.25, "mean_absolute_difference_as_percent_of_the_mean_size": 1.1, "mean_absolute_difference_in_changes_between_members_as_percent_of_their_mean_size": 1.8}, "r²SCAN against HSE06": {"on_each_member's_sign": {"agree": 4, "disagree": 0}, "on_each_pair's_order": {"agree": 5, "disagree": 1}, "mean_difference": 2.3, "mean_absolute_difference_as_percent_of_the_mean_size": 7.0, "mean_absolute_difference_in_changes_between_members_as_percent_of_their_mean_size": 10.9}, "PBEsol against HSE06": {"on_each_member's_sign": {"agree": 4, "disagree": 0}, "on_each_pair's_order": {"agree": 5, "disagree": 1}, "mean_difference": 11.2, "mean_absolute_difference_as_percent_of_the_mean_size": 22.5, "mean_absolute_difference_in_changes_between_members_as_percent_of_their_mean_size": 29.2}}}, {"quantity": "the principal hyperfine coupling of ¹⁷O, for the shell and along the axis where it's largest in HSE06, in MHz", "methods_and_checks": ["These are calculated by DFT in VASP, in HSE06, a dielectric-dependent PBE0, r²SCAN and PBEsol, all at HSE06's static structure, with no spin–orbit coupling. Even in the hybrids, a small isotropic part can be off by tens of per cent or more for that reason, as each record's tests on radicals show. Each cell has one k-point. For the same spin density a coupling goes as 1/S. Against measured couplings, HSE06's median error in size was 7% for nuclei other than transition-metal guests' own, which passed our check, and 39% for those, which missed it: d³ and d⁵ ions were too small, and the d⁷ and d⁸ ions of Co, Ni and Cu too large."], "members": [{"member": "Fe_Ga, S = 2", "note": "on site 2 of Ga's 2 kinds (6 O at a mean 2.00 Å in the crystal) and site 2 of Ga's 2 kinds (6 O at a mean 2.00 Å in the crystal)", "HSE06": -15.4, "DD-PBE0": -15.3, "r²SCAN": -18.8, "PBEsol": -17.4}, {"member": "Li_Ga, S = 1/2", "note": "on site 2 of Ga's 2 kinds (6 O at a mean 2.00 Å in the crystal) and site 2 of Ga's 2 kinds (6 O at a mean 2.00 Å in the crystal)", "HSE06": -315.0, "DD-PBE0": -318.0, "r²SCAN": -330.0, "PBEsol": -195.0}, {"member": "O_i, S = 1/2", "note": "on site 2 of Ga's 2 kinds (6 O at a mean 2.00 Å in the crystal); never the lowest charge", "HSE06": -252.0, "DD-PBE0": -254.0, "r²SCAN": -277.0, "PBEsol": -200.0}, {"member": "v_Ga, S = 1", "note": "on site 1 of Ga's 2 kinds (4 O at a mean 1.84 Å in the crystal) and site 1 of Ga's 2 kinds (4 O at a mean 1.84 Å in the crystal)", "HSE06": -159.0, "DD-PBE0": -160.0, "r²SCAN": -183.0, "PBEsol": -127.0}], "agreement": {"margin": 1.0, "all methods": {"on_each_member's_sign": {"agree": 4, "disagree": 0}, "on_each_pair's_order": {"agree": 5, "disagree": 1}}, "DD-PBE0 against HSE06": {"on_each_member's_sign": {"agree": 4, "disagree": 0}, "on_each_pair's_order": {"agree": 6, "disagree": 0}, "mean_difference": -1.48, "mean_absolute_difference_as_percent_of_the_mean_size": 0.8, "mean_absolute_difference_in_changes_between_members_as_percent_of_their_mean_size": 1.0}, "r²SCAN against HSE06": {"on_each_member's_sign": {"agree": 4, "disagree": 0}, "on_each_pair's_order": {"agree": 6, "disagree": 0}, "mean_difference": -16.9, "mean_absolute_difference_as_percent_of_the_mean_size": 9.1, "mean_absolute_difference_in_changes_between_members_as_percent_of_their_mean_size": 7.4}, "PBEsol against HSE06": {"on_each_member's_sign": {"agree": 4, "disagree": 0}, "on_each_pair's_order": {"agree": 5, "disagree": 1}, "mean_difference": 50.5, "mean_absolute_difference_as_percent_of_the_mean_size": 27.8, "mean_absolute_difference_in_changes_between_members_as_percent_of_their_mean_size": 38.9}}}]}